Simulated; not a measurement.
{"formula": "ScOsH5", "space_group": "Cmcm", "property": "Bader charges", "method": {"name": "r²SCAN, with Bader's analysis of the density", "program": "our DFT code", "known_error": "In our tests on over 100 crystals, our DFT code's and VASP's mean charges of an element differed by 0.01 e in the median, and by about 0.3 e at most, in perchlorates, where our DFT code's match a calculation with all the electrons."}, "notes": ["Sites are numbered by element in the order of the structure's list, and are given only where an element's atoms differ by 0.05 e or more.", "A Bader charge is not an oxidation state: in a salt it's usually smaller, and in an alloy it also counts how the atoms share the space.", "Our own script averages the atoms' charges, and gives any maximum of the density on a bond between two like atoms of a non-metal or metalloid to those atoms.", "The values leave out spin–orbit coupling.", "The remaining notes are on the crystal's structure and ground state.", "The gap in r²SCAN is typically 20 to 30% too narrow, by our tests.", "With spin–orbit coupling a gap in r²SCAN is usually too narrow, so it needn't be nearer the real one than the gap without."], "structure": {"cell": {"a": 4.539, "b": 8.076, "c": 5.889}, "sites": [["Sc", "4c", 0, 0.3231, 0.25], ["Os", "4a", 0, 0, 0], ["H", "4c", 0, 0.8782, 0.25], ["H", "16h", 0.2237, 0.3697, 0.5628]], "relaxed_in": "r²SCAN", "starting_structure": "a guess, made by putting other elements into another crystal's structure, and relaxing or resizing it with learned potentials"}, "values": {"mean_charges_e": {"Sc": 1.87, "Os": 0.12, "H": -0.4}, "charges_of_unlike_sites_e": {"H1": -0.35, "H2": -0.41}, "mean_basin_volumes_Å3": {"Sc": 10.1, "Os": 17.0, "H": 5.4}}, "ground_state": {"method": "r²SCAN", "program": "our DFT code", "energy_above_hull_meV_per_atom": 0, "magnetic_order": "none"}, "run_times": {"this_property": ["Our DFT code, r²SCAN single point with Bader charges (14 atoms, 384 k-points): 12 s on 4 vCPUs (AMD EPYC)."]}}